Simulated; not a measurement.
{"formula": "La2In5Ge", "space_group": "Pbam", "property": "plasma frequency and Fermi velocity", "method": {"name": "r²SCAN", "program": "The DFT code and BoltzTraP2 26.3.1", "known_error": "In our tests on 28 metals, its plasma frequencies missed the measured ones by 13% in the median and were mostly too high, most of all in the magnets Fe and FeSn, at 1.7 and 2.6 times the measured."}, "notes": ["BoltzTraP2 interpolated the bands from 11120 irreducible k-points. The sums over the Fermi surface are at 300 K, without spin–orbit coupling. The plasma frequency is Drude's, unscreened. All electrons are taken to have one mean free path λ, which isn't calculated. Correlations that make electrons heavier are left out."], "structure": {"cell": {"a": 6.742, "b": 13.458, "c": 4.627}, "sites": [["La", "4g", 0.2188, 0.384, 0], ["In", "2b", 0, 0, 0.5], ["In", "4g", 0.2207, 0.1312, 0], ["In", "4h", 0.0309, 0.7477, 0.5], ["Ge", "2d", 0, 0.5, 0.5]], "relaxed_in": "r²SCAN", "starting_structure": "a guess, made by putting other elements into a known structure and scaling its cell"}, "values": {"plasma_frequency_eV": 4.48, "rms_fermi_velocity_1e5_m_per_s": 6.85, "resistivity_times_mean_free_path_1e-16_ohm_m2": 18.2, "lowest_plasma_frequency_eV": 4.41, "highest_plasma_frequency_eV": 4.54, "resistivity_times_mean_free_path_along_best_axis_1e-16_ohm_m2": 17.9, "resistivity_times_mean_free_path_along_worst_axis_1e-16_ohm_m2": 18.7}, "ground_state": {"method": "r²SCAN", "program": "dft", "energy_above_hull_meV_per_atom": 29, "magnetic_order": "none"}, "notes_on_the_results": {"notes": ["The plasma frequency is 4.54 eV along a, 4.50 along b and 4.41 along c, with a root mean square of 4.48. On their own k-mesh, these sums have 0.43 states per eV and atom at the Fermi level.", "The resistivity times λ is 17.9 × 10⁻¹⁶ Ω m² along c, 18.0 along a and 18.7 along b, with a harmonic mean of 18.2."]}, "run_times": {"this_property": ["r²SCAN single point with band energies, 21 runs (16 atoms, 96 k-points): from 12 s (bands at 42 k-points) to 4.7 min (bands at 1,588 k-points) on 16 vCPUs, summing to 45 min.", "BoltzTraP2, band interpolation and Boltzmann transport, 5 runs (16 atoms, 8 bands): from 4 s (42 irreducible k-points) to 18 s (1,574 irreducible k-points) on 4 vCPUs (AMD EPYC), summing to 43 s.", "BoltzTraP2, band interpolation and Boltzmann transport, 2 runs (16 atoms, 8 bands): 50 s (4,200 irreducible k-points) and 7.0 min (11,120 irreducible k-points) on 32 vCPUs.", "Together these used 16 vCPU-hours."]}}